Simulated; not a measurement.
{"formula": "ZrMn2Ga5", "space_group": "I4/mmm", "property": "orbital make-up of the electronic states", "method": {"name": "r²SCAN, with Löwdin's projections of the states", "program": "our DFT code", "known_error": "In our tests on 61 crystals, our DFT code and VASP agreed within 0.05 eV on a centre and 1 point on a share nine times in ten, but another choice of orbitals often changes a share by 10 to 60% of itself, and typically moves a centre by 0.1 eV, or by 0.3 for an early metal's d and 0.7 for a metal's p."}, "notes": ["Our DFT code projects the states on free atoms' orbitals, made orthogonal by Löwdin's method, and our own script averages over energy, so counts and shares are approximate.", "A shell's centre is the mean energy of the middle 80% of its filled states, over all its element's atoms, and its marks are the means around their 10% and 90% points. Its count includes its share of the bonds, so a formally empty shell has one too.", "Energies are from the Fermi level, and states are counted down to −12 eV, or −17 for Zr 4d, Ga 4s and Ga 4p. A shell may have gaps between its marks, so its centre is a mean and needn't be a level. Weight in a distant band can pull a mark far out, and the centre too.", "Densities of states are of both spins, and are converged to about 5%, except beside narrow peaks and in dips. Those at the Fermi level are averaged over about 0.1 eV, so beside a steep edge they take in its tail.", "The rest of the states lies in shells that aren't named, such as most elements' outer s, or in no orbital, as between the atoms. Most metals' empty p shells aren't projected on, so their neighbours' counts and shares take in part of that weight.", "The remaining notes are on the crystal's structure and ground state.", "r²SCAN can give a metal moments that are too large, or that the real one lacks, and can choose the wrong order."], "values": {"filled_shells": {"Zr 4d": {"electrons_per_atom": 3.4, "centre_eV": -2.64, "lower_mark_eV": -6.8, "upper_mark_eV": -0.6}, "Mn 3d": {"electrons_per_atom": 5.8, "centre_eV": -2.61, "lower_mark_eV": -4.5, "upper_mark_eV": -0.8}, "Ga 4s": {"electrons_per_atom": 1.1, "centre_eV": -7.03, "lower_mark_eV": -10.3, "upper_mark_eV": -2.9}, "Ga 4p": {"electrons_per_atom": 2.2, "centre_eV": -4.02, "lower_mark_eV": -8.7, "upper_mark_eV": -1.1}}, "states_at_the_fermi_level_per_eV_per_atom": 0.31, "mean_states_per_eV_per_atom_in_ranges_from_the_fermi_level": {"−1.5 to 0 eV": 0.43, "−0.3 to 0 eV": 0.33, "0 to 0.3 eV": 0.32, "0 to 1.5 eV": 0.44}, "shares_at_the_fermi_level_percent": {"Mn 3d": 48, "Ga 4p": 25, "Zr 4d": 16, "Ga 4s": 6, "the rest": 5}, "states_at_the_fermi_level_per_eV_per_atom_of_its_element": {"Zr 4d": 0.4, "Mn 3d": 0.59, "Ga 4s": 0.028, "Ga 4p": 0.13}}, "structure": {"cell": {"a": 3.962, "c": 15.765}, "sites": [["Zr", "2a", 0, 0, 0], ["Mn", "4e", 0, 0, 0.2419], ["Ga", "2b", 0, 0, 0.5], ["Ga", "8g", 0, 0.5, 0.1375]], "relaxed_in": "r²SCAN", "starting_structure": "a guess, made by putting other elements into a known structure and scaling its cell"}, "ground_state": {"method": "r²SCAN", "program": "our DFT code", "energy_above_hull_meV_per_atom": 5, "magnetic_order": "ferromagnetic"}, "notes_on_the_results": {"notes": ["Within 1.5 eV of the Fermi level the density of states, per eV and atom and averaged over about 0.1 eV, is highest (0.79) at the upper end of that range. Within 1.5 eV of the Fermi level it is lowest (0.31) at −0.05 eV."]}, "run_times": {"this_property": ["Our DFT code, r²SCAN single point with density of states (8 atoms, 9×9×9 k-mesh, 17×17×17 k-mesh for the density of states, spin-polarised): 44 s on 16 vCPUs (AMD EPYC)."]}}